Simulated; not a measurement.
{"material": "P2₁/m Ta₂Se₃(10-1) on P-3m1 Sm₂O₂S(0001)", "family": "metals on semiconductors and insulators", "design": {"substrate": "Sm2O2S", "film": "Ta2Se3", "fit": 1}, "method": "One abrupt interface between two stoichiometric slabs in vacuum, at 0 K, with the film strained to the substrate. Indices are on the axes of each space group's standard setting. Each crystal was relaxed beforehand in r²SCAN+rVV10 in VASP. The learned potential PET-MAD ranked its faces and endings, and with D3 chose the arrangement, and but for magnetic metals and some other magnets set the film's thinning and inner displacements and each slab's far face, which DFT holds as they are. r²SCAN+rVV10 in our DFT code (PAW, 480 eV, dipole correction) relaxed up to 6 Å on each side of the interface, and the same atoms of each slab alone, for up to three pairs of endings. The values are those of the pair with the highest work of separation less the cost of its two cuts, which is the potential's less what the bare slabs gain in DFT. Band edges are those of the unstrained bulk crystals in HSE06, plus any spin–orbit shift from r²SCAN in VASP, lined up by the atoms' potentials in each slab's middle, and followed to the interface along any field there.", "check_against_measurements": {"summary": "The barriers were compared with published measurements on 249 pairs, whatever face was measured and with a pair's two barriers related by its measured gap, and were 0.45 eV off for electrons and 0.53 for holes (root mean square), with the largest misses on wide gaps. Their differences between two substrates under one metal beat predicting none, though for electrons only narrowly without the gaps of over 5 eV, but those between two metals on one substrate didn't: they were 0.44 eV off against 0.38, though 70% of those measured at 0.2 eV or more had the right sign. The works were compared with those of 62 pairs, mostly from liquid drops on ceramics or glass and then raised by 28% (the median by which the solid metals' calculated surface energies exceed their liquids' measured surface tensions), and were 0.76 J/m² too high on average, most of all on nitrides, SiC and diamond, and their differences were worse than predicting none (1.04 against 0.54 J/m²). The dipole is unchecked. Where two metals' barriers were calculated to differ by 0.65 eV or more, the measured difference was typically a third of that, so a ranking of metals is the calculation's, and may not hold in real contacts. The 25 electron barriers that were calculated at 0.6 eV or less, with 1.5 eV or more for holes, were 0.5 eV too low on average. About a fifth of the library was added after this comparison: most of its magnets, ordered alloys and semimetals, every crystal of over 24 atoms, and those with Pr, Nd or a noble gas. Eleven electron barriers with those metals, seven of them Cr's, were then 0.77 eV off, or 0.43 without Cr on BN, which was 2.2 eV too low. Three more were stopped unfinished.", "properties": {"electron barrier": {"bar": "missed, with an error in a change of substrate of 0.63 eV, against a bar of 0.40 and 1.31 for predicting no change", "least_change_taken_as_resolved": "0.65 eV"}, "hole barrier": {"bar": "missed, with an error in a change of substrate of 0.80 eV, against a bar of 0.40 and 1.71 for predicting no change", "least_change_taken_as_resolved": "0.8 eV"}}, "failed": {"a barrier's change between two metals on one substrate": "an error of 0.44 eV, against a bar of 0.40 and 0.38 for predicting no change", "work of separation": "an error in a change of 1.04 J/m², against a bar of 0.45 and 0.54 for predicting no change"}}, "known_limit": "Against measurements of liquid metals on crystals with a gap, this method's works of separation did worse than predicting no change. They are those of ideal, clean faces, and can be many times the measured ones, above all on diamond, SiC and nitrides. Where our DFT code holds a lanthanide's 4f shell in the core, it uses pslibrary's PAW files with an added f projector. That projector was set by agreement with VASP, so a repeat in VASP isn't wholly independent.", "warnings": ["The 4f electrons of Sm are held in the core, as for a trivalent atom, by pslibrary's PAW files with an added f projector that was set by agreement with VASP.", "Nothing tests how far the two crystals would react in time, or whether this interface could be grown. Other faces, endings or oxygen contents can give very different values."], "caution": "Some of these results are doubtful; see the notes after them.", "substrate": {"formula": "Sm2O2S", "space_group": "P-3m1", "lattice_lengths_A": [3.892, 3.892, 6.72], "face": "(0001)", "cells_in_the_ending": 1, "outer_planes_before_relaxing": "O, Sm at 0.6 Å, S at 2.5 Å", "on_the_relaxed_bare_face": "each element's outermost atom lies at a depth of 0.0 Å for O, 0.6 Å for Sm and 2.5 Å for S", "hse06_gap_eV": 3.93, "r2scan_rvv10_gap_without_spin_orbit_coupling_eV": 3.23, "spin_orbit_coupling_included": true, "bare_ionisation_energy_eV": 5.91, "bare_electron_affinity_eV": 1.98}, "film": {"formula": "Ta2Se3", "space_group": "P2_1/m", "lattice_lengths_A": [6.552, 3.415, 9.216], "face": "(10-1)", "cells_in_the_ending": 1, "outer_planes_before_relaxing": "Se₂, Se at 0.5 Å, Ta at 0.8 Å, Ta₂ at 1.8 Å", "on_the_relaxed_bare_face": "each element's outermost atom lies at a depth of 0.0 Å for Se and 1.1 Å for Ta", "note": "The lattice lengths are the unstrained crystal's, and the bare levels the strained film's.", "bare_work_function_eV": 4.62}, "fit": "2 cells of Ta₂Se₃(10-1) on 5 of Sm₂O₂S(0001), with [010] along [1-100], in 65.6 Å² and 115 atoms; the film is strained by −1.3% and −1.8% in the plane and +1.6% along its normal", "values": {"electron_barrier_eV": 1.48, "hole_barrier_eV": 2.45, "work_of_separation_J_per_m2": 0.56, "shortest_distance_across_A": 2.1, "interface_dipole_eV": 1.16}, "standard_errors": {}, "definitions": {"electron_barrier_eV": "The substrate's conduction edge less the Fermi level.", "hole_barrier_eV": "The Fermi level less the substrate's valence edge.", "work_of_separation_J_per_m2": "The energy to part the interface into two relaxed slabs, with the film still strained.", "shortest_distance_across_A": "The shortest distance between an atom of the substrate and one of the film.", "interface_dipole_eV": "How far joining raises the film's levels against the substrate's, from where a common vacuum level puts them."}, "search": ["the learned potential PET-MAD, with D3's dispersion, relaxed 32 placings, and has a work of separation of 0.81 J/m² for this one", "Sm₂O₂S ends, before relaxing and in one cell of its face, in O, Sm at 0.6 Å, S at 2.5 Å", "Ta₂Se₃ ends, before relaxing and in one cell of its face, in Se₂, Se at 0.5 Å, Ta at 0.8 Å, Ta₂ at 1.8 Å", "the potential has no spin, and was given Y in place of Sm"], "other_endings": [], "bonding": "shortest distance across 2.10 Å (Ta–O, the film's atom first); contacts within 1.17 times their covalent radii and 0.7 Å of both atoms' shortest: Ta–O 3.0 per nm² at 2.10–2.27 Å, Se–Sm 12.2 per nm² at 2.91–3.52 Å", "structure": {"cell_A": [[0.0, 6.741, 0.0], [-9.73, -3.37, 0.0], [0.0, 0.0, 43.2]], "symbols": "O Sm S Sm O O Sm S Sm O O Sm S Sm O O Sm S Sm O O Sm S Sm O O Sm S Sm O O Sm S Sm O O Sm S Sm O O Sm S Sm O O Sm S Sm O O Sm S Sm O O Sm S Sm O O Sm S Sm O O Sm S Sm O O Sm S Sm O Se Se Se Ta Ta Ta Ta Se Se Se Se Se Se Ta Ta Ta Ta Se Se Se Se Se Se Ta Ta Ta Ta Se Se Se Se Se Se Ta Ta Ta Ta Se Se Se", "substrate_atoms": 75, "positions_from_the_learned_potential_A": [[-7.78, 2.25, 6.71], [-5.84, 1.12, 7.27], [-7.79, 0.0, 9.12], [-7.79, 2.25, 10.96], [-5.84, 1.12, 11.5], [-7.78, 2.25, 13.23], [-5.84, 1.12, 13.84], [-7.78, -0.0, 15.73], [-7.78, 2.25, 17.62], [-5.84, 1.12, 18.22], [-7.78, 2.25, 19.95], [-5.82, 1.13, 20.46], [-7.75, 0.07, 22.2], [-7.81, 2.41, 24.11], [-6.0, 1.18, 24.54], [-3.89, 2.25, 6.71], [-1.95, 1.12, 7.27], [-3.89, 0.0, 9.12], [-3.9, 2.25, 10.96], [-1.95, 1.12, 11.5], [-3.89, 2.25, 13.23], [-1.95, 1.12, 13.84], [-3.89, -0.0, 15.73], [-3.89, 2.25, 17.62], [-1.95, 1.12, 18.22], [-3.89, 2.25, 19.95], [-1.94, 1.12, 20.47], [-3.87, -0.11, 22.36], [-3.99, 1.97, 24.28], [-3.08, 0.24, 25.34], [-5.84, -1.12, 6.71], [-3.89, 4.49, 7.27], [-5.84, 3.37, 9.12], [-5.84, -1.13, 10.96], [-3.89, 4.49, 11.5], [-5.84, -1.12, 13.23], [-3.89, 4.49, 13.84], [-5.84, 3.37, 15.73], [-5.84, -1.12, 17.62], [-3.89, 4.49, 18.22], [-5.84, -1.12, 19.95], [-3.9, 4.49, 20.47], [-5.77, 3.44, 22.38], [-6.0, -0.93, 24.07], [-3.23, 3.81, 25.3], [-0.0, 2.25, 6.71], [-7.79, -2.25, 7.27], [-0.0, 0.0, 9.12], [-0.0, 2.25, 10.96], [-7.78, -2.25, 11.5], [-0.0, 2.25, 13.23], [-7.78, -2.25, 13.84], [0.0, 0.0, 15.73], [-0.0, 2.25, 17.62], [-7.78, -2.25, 18.22], [-0.0, 2.25, 19.95], [-7.78, -2.24, 20.47], [-0.1, 0.08, 22.37], [-9.52, -0.92, 24.01], [-7.77, -2.07, 24.47], [-1.95, 5.62, 6.71], [-0.0, 4.49, 7.27], [-1.95, 3.37, 9.12], [-1.95, 5.62, 10.96], [-0.0, 4.49, 11.5], [-1.95, 5.62, 13.23], [-0.0, 4.49, 13.84], [-1.95, 3.37, 15.73], [-1.95, 5.62, 17.62], [-0.0, 4.49, 18.22], [-1.95, 5.62, 19.95], [-0.01, 4.5, 20.46], [-2.0, 3.24, 22.39], [-1.96, 5.33, 24.27], [-9.62, 1.17, 24.44], [-8.78, 0.24, 36.39], [-2.21, 1.93, 36.49], [-5.13, 3.61, 36.05], [-6.96, 1.93, 35.53], [-0.35, 1.92, 34.75], [-2.8, 3.61, 34.64], [-5.9, 3.61, 33.5], [-7.81, 1.92, 33.16], [-0.92, 3.61, 32.94], [-3.95, 1.92, 32.82], [-6.03, 3.6, 30.48], [-9.11, -1.44, 30.51], [-2.27, 3.61, 29.94], [-4.14, 1.94, 29.65], [-7.23, 1.72, 28.8], [-9.68, 0.11, 28.62], [-3.15, 3.73, 27.44], [-5.02, 1.93, 27.27], [-7.79, 3.54, 27.07], [-1.15, 1.96, 26.82], [-8.78, 3.61, 36.39], [-2.21, 5.3, 36.49], [-5.13, 0.24, 36.05], [-6.96, -1.44, 35.53], [-0.35, 5.29, 34.75], [-2.8, 0.24, 34.64], [-5.9, 0.24, 33.5], [-7.81, -1.45, 33.16], [-0.92, 0.24, 32.94], [-3.95, 5.3, 32.82], [-5.99, 0.23, 30.57], [-9.19, 1.95, 30.35], [-2.29, 0.26, 29.97], [-4.13, 5.29, 29.63], [-7.25, -1.31, 28.78], [-9.71, -2.96, 28.63], [-3.11, 0.21, 27.46], [-5.1, -1.39, 27.19], [-7.89, 0.22, 26.83], [-1.09, 5.33, 27.05]], "relaxed_positions_A": [[-7.78, 2.25, 6.71], [-5.84, 1.12, 7.27], [-7.79, 0.0, 9.12], [-7.79, 2.25, 10.96], [-5.84, 1.12, 11.5], [-7.78, 2.25, 13.23], [-5.84, 1.12, 13.84], [-7.78, 0.0, 15.73], [-7.78, 2.25, 17.62], [-5.84, 1.12, 18.22], [-7.78, 2.25, 19.95], [-5.83, 1.13, 20.55], [-7.75, 0.06, 22.34], [-7.84, 2.39, 24.28], [-6.06, 1.12, 24.7], [-3.89, 2.25, 6.71], [-1.95, 1.12, 7.27], [-3.89, 0.0, 9.12], [-3.9, 2.25, 10.96], [-1.95, 1.12, 11.5], [-3.89, 2.25, 13.23], [-1.95, 1.12, 13.84], [-3.89, 0.0, 15.73], [-3.89, 2.25, 17.62], [-1.95, 1.12, 18.22], [-3.89, 2.25, 19.95], [-1.95, 1.12, 20.55], [-3.85, -0.08, 22.43], [-4.07, 2.04, 24.39], [-3.51, 0.14, 25.53], [-5.84, -1.12, 6.71], [-3.89, 4.49, 7.27], [-5.84, 3.37, 9.12], [-5.84, -1.13, 10.96], [-3.89, 4.49, 11.5], [-5.84, -1.12, 13.23], [-3.89, 4.49, 13.84], [-5.84, 3.37, 15.73], [-5.84, -1.12, 17.62], [-3.89, 4.49, 18.22], [-5.84, -1.12, 19.95], [-3.9, 4.48, 20.55], [-5.78, 3.4, 22.44], [-5.67, -1.06, 24.46], [-3.76, 4.06, 25.38], [-0.0, 2.25, 6.71], [-7.79, -2.25, 7.27], [-0.0, 0.0, 9.12], [-0.0, 2.25, 10.96], [-7.78, -2.25, 11.5], [0.0, 2.25, 13.23], [-7.78, -2.25, 13.84], [0.0, 0.0, 15.73], [0.0, 2.25, 17.62], [-7.78, -2.25, 18.22], [0.0, 2.25, 19.95], [-7.78, -2.24, 20.56], [-0.09, 0.1, 22.49], [-9.45, -0.93, 24.23], [-7.61, -2.09, 24.68], [-1.95, 5.62, 6.71], [-0.0, 4.49, 7.27], [-1.95, 3.37, 9.12], [-1.95, 5.62, 10.96], [0.0, 4.49, 11.5], [-1.95, 5.62, 13.23], [0.0, 4.49, 13.84], [-1.95, 3.37, 15.73], [-1.95, 5.62, 17.62], [0.0, 4.49, 18.22], [-1.95, 5.62, 19.95], [0.0, 4.5, 20.56], [-2.02, 3.24, 22.53], [-2.07, 5.38, 24.37], [-9.74, 1.22, 24.63], [-9.22, 0.3, 36.6], [-2.65, 1.99, 36.69], [-5.57, 3.67, 36.26], [-7.4, 1.99, 35.73], [-0.79, 1.98, 34.96], [-3.24, 3.67, 34.84], [-6.34, 3.67, 33.7], [-8.25, 1.98, 33.37], [-1.37, 3.67, 33.15], [-4.39, 1.98, 33.03], [-6.49, 3.65, 30.69], [-9.58, -1.37, 30.7], [-2.73, 3.66, 30.13], [-4.61, 2.0, 29.83], [-7.65, 1.75, 28.95], [-10.14, 0.15, 28.76], [-3.59, 3.78, 27.62], [-5.46, 2.0, 27.43], [-8.3, 3.61, 27.25], [-1.62, 2.04, 26.9], [-9.22, 3.67, 36.6], [-2.65, 5.36, 36.69], [-5.57, 0.3, 36.26], [-7.4, -1.38, 35.73], [-0.79, 5.35, 34.96], [-3.24, 0.3, 34.84], [-6.34, 0.3, 33.7], [-8.25, -1.39, 33.37], [-1.37, 0.3, 33.15], [-4.39, 5.35, 33.03], [-6.45, 0.29, 30.78], [-9.61, 2.0, 30.5], [-2.74, 0.32, 30.18], [-4.58, 5.35, 29.85], [-7.72, -1.26, 28.99], [-10.23, -2.86, 28.8], [-3.52, 0.27, 27.63], [-5.54, -1.34, 27.47], [-8.32, 0.23, 27.02], [-1.51, 5.38, 27.22]], "largest_force_eV_per_A": 0.05}, "notes_on_the_results": {"warnings": ["The slab of Sm₂O₂S carries a field, by which its levels are put 0.14 eV lower at the interface than in its middle. The values are less sure for that.", "The joined cell has rearranged, moving an atom of O in Sm₂O₂S by 1.9 Å, and another search could end elsewhere."]}, "run_times": ["structure search with the learned potential PET-MAD and D3 (115 atoms): 244 s on 16 vCPUs (AMD EPYC).", "r²SCAN+rVV10 potentials and edges of a bulk crystal in our DFT code (5 atoms): 7 s on 16 vCPUs (AMD EPYC).", "HSE06 band edges of a bulk crystal in our DFT code (5 atoms): 22 s on 16 vCPUs (AMD EPYC).", "r²SCAN+rVV10 relaxation of a slab in our DFT code, 3 runs (40 to 115 atoms): 227 to 1,187 s each on 16 vCPUs (Intel Xeon).", "r²SCAN+rVV10 single point of a slab in our DFT code, 3 runs (40 to 115 atoms): 56 to 346 s each on 16 vCPUs (Intel Xeon)."]}